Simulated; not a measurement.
{"formula": "FrAcSe2", "space_group": "R-3m", "property": "electric field gradients and quadrupole couplings", "method": {"name": "r²SCAN+rVV10", "program": "dft", "known_error": "In our tests on 74 crystals, 83 quadrupole couplings of various elements lay typically 10% from the measured ones, and within 25% four times in five, though small ones can be far off."}, "notes": ["The gradients are for atoms at rest. Vzz is the tensor's principal value of largest size.", "We haven't compared a gradient at Fr and Ac with measurement, so the known error doesn't cover it.", "The values leave out spin–orbit coupling.", "The remaining notes are on the crystal's structure and ground state.", "Nearly all the compounds of Fr from which the hull is built are copies of like elements' compounds, so a missing competing phase is likelier than usual.", "The gap in r²SCAN+rVV10 is typically 20 to 30% too narrow, by our tests.", "With spin–orbit coupling a gap in r²SCAN+rVV10 is usually too narrow, so it needn't be nearer the real one than the gap without."], "values": {"sites": {"Fr": {"Vzz_1e21_V_per_m2": -25.7, "asymmetry": 0.0}, "Ac": {"Vzz_1e21_V_per_m2": 11.5, "asymmetry": 0.0, "Vzz_axis": "along c"}, "Se": {"Vzz_1e21_V_per_m2": 0.35, "asymmetry": 0.0}}}, "structure": {"cell": {"a": 4.605, "c": 25.56}, "sites": [["Fr", "3a", 0, 0, 0], ["Ac", "3b", 0, 0, 0.5], ["Se", "6c", 0, 0, 0.2314]], "relaxed_in": "r²SCAN+rVV10", "starting_structure": "a guess, made by putting other elements into another crystal's structure, with its cell estimated from like compounds, by learned potentials and a fit to DFT's volumes"}, "ground_state": {"method": "r²SCAN+rVV10", "program": "dft", "energy_above_hull_meV_per_atom": 0, "magnetic_order": "none"}, "run_times": {"this_property": ["r²SCAN+rVV10 single point with electric field gradients (4 atoms, 256 k-points): 11 s on 4 vCPUs (AMD EPYC)."]}}